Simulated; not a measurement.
{"formula": "Y7S", "space_group": "Cmcm", "property": "Bader charges", "method": {"name": "r²SCAN, with Bader's analysis of the density", "program": "our DFT code", "known_error": "In our tests on over 100 crystals, our DFT code's and VASP's mean charges of an element differed by 0.01 e in the median, and by about 0.3 e at most, in perchlorates, where our DFT code's match a calculation with all the electrons."}, "notes": ["Sites are numbered by element in the order of the structure's list, and are given only where an element's atoms differ by 0.05 e or more.", "A Bader charge is not an oxidation state: in a salt it's usually smaller, and in an alloy it also counts how the atoms share the space.", "Our own script averages the atoms' charges, and gives any maximum of the density on a bond between two like atoms of a non-metal or metalloid to those atoms.", "Electrons between the atoms, as in an electride, count as an atom's unless the density has a maximum there."], "caution": "The crystal's structure or ground state is in some doubt; see the notes after the results.", "structure": {"cell": {"a": 3.763, "b": 12.372, "c": 20.528}, "sites": [["Y", "4c", 0, 0.0024, 0.25], ["Y", "8f", 0, 0.1395, 0.0254], ["Y", "8f", 0, 0.2772, 0.6632], ["Y", "8f", 0, 0.449, 0.1094], ["S", "4c", 0, 0.3303, 0.25]], "relaxed_in": "r²SCAN", "starting_structure": "a guess, made by putting other elements into a known structure and scaling its cell"}, "values": {"mean_charges_e": {"Y": 0.3, "S": -1.76}, "charges_of_unlike_sites_e": {"Y1": 0.64, "Y2": 0.18, "Y3": 0.41, "Y4": 0.14}, "mean_basin_volumes_Å3": {"Y": 29.7, "S": 27.7}, "electrons_outside_the_atoms_per_formula_unit": 0.34}, "ground_state": {"method": "r²SCAN", "program": "our DFT code", "energy_above_hull_meV_per_atom": 99, "magnetic_order": "antiferromagnetic"}, "notes_on_the_results": {"notes": ["The density has maxima away from the nuclei, whose 0.34 electrons per formula unit belong to no atom.", "The remaining notes are on the crystal's structure and ground state.", "The crystal's relaxation moved far from the starting structure.", "DFT often gives a metal weak moments that the real one lacks, so this one's may not be real."]}, "run_times": {"this_property": ["Our DFT code, r²SCAN single point with Bader charges, 2 runs (32 atoms, 108 k-points, spin-polarised): 11 to 25 min each on 16 vCPUs."]}}